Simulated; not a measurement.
{"formula": "Y5Mn2C7", "space_group": "Cmmm", "property": "Bader charges", "method": {"name": "r²SCAN, with Bader's analysis of the density", "program": "our DFT code", "known_error": "In our tests on over 100 crystals, our DFT code's and VASP's mean charges of an element differed by 0.01 e in the median, and by about 0.3 e at most, in perchlorates, where our DFT code's match a calculation with all the electrons."}, "notes": ["Sites are numbered by element in the order of the structure's list, and are given only where an element's atoms differ by 0.05 e or more.", "A Bader charge is not an oxidation state: in a salt it's usually smaller, and in an alloy it also counts how the atoms share the space.", "Our own script averages the atoms' charges, and gives any maximum of the density on a bond between two like atoms of a non-metal or metalloid to those atoms.", "Electrons between the atoms, as in an electride, count as an atom's unless the density has a maximum there.", "The remaining notes are on the crystal's structure and ground state.", "r²SCAN can give a metal moments that are too large, or that the real one lacks, and can choose the wrong order."], "structure": {"cell": {"a": 7.86, "b": 14.459, "c": 3.496}, "sites": [["Y", "2a", 0, 0, 0], ["Y", "8q", 0.2073, 0.3669, 0.5], ["Mn", "4i", 0, 0.2104, 0], ["C", "2b", 0.5, 0, 0], ["C", "4e", 0.25, 0.25, 0], ["C", "4g", 0.3294, 0, 0], ["C", "4j", 0, 0.1256, 0.5]], "relaxed_in": "r²SCAN", "starting_structure": "a guess, made by putting other elements into a structure that a learned potential had relaxed, and scaling its cell"}, "values": {"mean_charges_e": {"Y": 1.75, "Mn": 0.77, "C": -1.47}, "charges_of_unlike_sites_e": {"Y1": 1.83, "Y2": 1.73, "C1": -1.04, "C2": -1.89, "C3": -0.91, "C4": -1.81}, "mean_basin_volumes_Å3": {"Y": 14.3, "Mn": 12.9, "C": 14.5}}, "ground_state": {"method": "r²SCAN", "program": "our DFT code", "energy_above_hull_meV_per_atom": 61, "magnetic_order": "antiferromagnetic"}, "run_times": {"this_property": ["Our DFT code, r²SCAN single point with Bader charges (14 atoms, 448 k-points, spin-polarised): 56 s on 16 vCPUs (AMD EPYC)."]}}